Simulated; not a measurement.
{"formula": "In2SiF6", "space_group": "Fmmm", "property": "orbital make-up of the electronic states", "method": {"name": "r²SCAN+rVV10, with Löwdin's projections of the states", "program": "our DFT code", "known_error": "In our tests on 61 crystals, our DFT code and VASP agreed within 0.05 eV on a centre and 1 point on a share nine times in ten, but another choice of orbitals often changes a share by 10 to 60% of itself, and typically moves a centre by 0.1 eV, or by 0.3 for an early metal's d and 0.7 for a metal's p."}, "notes": ["Our DFT code projects the states on free atoms' orbitals, made orthogonal by Löwdin's method, and our own script averages over energy, so counts and shares are approximate.", "A shell's centre is the mean energy of the middle 80% of its filled states, over all its element's atoms, and its marks are the means around their 10% and 90% points. Its count includes its share of the bonds, so a formally empty shell has one too.", "What a shell has below the lowest energy that is counted, as in the 2s bands of N, O and F, is left out, so its count can be short.", "Energies are from the valence-band top, and states are counted down to −12 eV, or −17 for In 5s. A shell may have gaps between its marks, so its centre is a mean and needn't be a level. Weight in a distant band can pull a mark far out, and the centre too.", "The shares of the highest filled and the lowest empty state are means over any states that are degenerate with them. Those within 0.3 eV can differ, since a flatter band nearby can outweigh that state.", "The rest of the states lies in shells that aren't named, such as most elements' outer s, or in no orbital, as between the atoms.", "These states are calculated without spin–orbit coupling, which would split In 5p.", "The remaining notes are on the crystal's structure and ground state.", "The gap of a halide in r²SCAN+rVV10 is typically 25 to 35% too narrow, by our tests."], "values": {"filled_shells": {"In 5s": {"electrons_per_atom": 1.7, "centre_eV": -1.82, "lower_mark_eV": -6.5, "upper_mark_eV": -0.5}, "In 5p": {"electrons_per_atom": 0.6, "centre_eV": -4.08, "lower_mark_eV": -7.7, "upper_mark_eV": -1.1}, "Si 3p": {"electrons_per_atom": 0.7, "centre_eV": -7.59, "lower_mark_eV": -8.2, "upper_mark_eV": -5.6}, "F 2p": {"electrons_per_atom": 5.6, "centre_eV": -5.5, "lower_mark_eV": -8.0, "upper_mark_eV": -3.8}}, "shares_within_0.3_eV_of_the_valence_band_top_percent": {"In 5s": 81, "F 2p": 14, "In 5p": 3, "Si 3p": 1, "the rest": 1}, "shares_within_0.3_eV_of_the_conduction_band_bottom_percent": {"In 5p": 87, "F 2p": 7, "In 5s": 2, "the rest": 4}, "shares_of_the_highest_filled_state_percent": {"In 5s": 82, "F 2p": 15, "Si 3p": 1, "In 5p": 1, "the rest": 1}, "shares_of_the_lowest_empty_state_percent": {"In 5p": 89, "F 2p": 7, "the rest": 4}}, "structure": {"cell": {"a": 6.041, "b": 7.084, "c": 13.273}, "sites": [["In", "8i", 0, 0, 0.3417], ["Si", "4a", 0, 0, 0], ["F", "8g", 0.2837, 0, 0], ["F", "16m", 0, 0.1666, 0.0906]], "relaxed_in": "r²SCAN+rVV10", "starting_structure": "a guess, made by putting other elements into another crystal's structure, and relaxing or resizing it with learned potentials"}, "ground_state": {"method": "r²SCAN+rVV10", "program": "our DFT code", "energy_above_hull_meV_per_atom": 0, "magnetic_order": "none"}, "notes_on_the_results": {"notes": ["The remaining notes are on the crystal's structure and ground state.", "The crystal's relaxation began in space group C2/m with 9 atoms in the primitive cell, and ended within 0.03 Å of the higher symmetry of space group Fmmm."]}, "run_times": {"this_property": ["Our DFT code, r²SCAN+rVV10 single point with density of states (9 atoms, 144 k-points, 1,521-point k-mesh for the density of states): 16 s on 16 vCPUs (AMD EPYC)."]}}